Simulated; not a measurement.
{"title": "Diffusion of Sb through Pd₂Si, as an interstitial", "series": ["Guests in Pd₂Si, between the sites", "Sb in silicides, between the sites"], "method": "Plane-wave PAW DFT in our DFT code, in a neutral periodic cell of the ideal crystal, of fixed size, at 0 K, with no zero-point energy or spin–orbit coupling. The learned potential PET-OMat-S 1.0 proposed starting structures, and gives none of the values. r²SCAN relaxed them with quicker settings: a 2×2×2 k-mesh, a smearing of 0.2 eV, coarser grids, larger cores for a host's late metals, and plane waves that fade out around 390 eV. r²SCAN's energies are single points at those structures, on a 6×6×5 mesh (interpolated from a coarser one) with that cutoff at 390 eV and a search for lower electronic and magnetic states, and are extrapolated from a smearing of 0.1 eV to none. PBEsol, RPBE and optB86b-vdW gave single points on the coarse mesh, with spin only where r²SCAN has moments and with those structures stretched to each one's own lattice, and take r²SCAN's correction for the mesh.", "search": "The potential found 18 forms and tried 71 paths between them. r²SCAN then made 35 relaxations, screened the saddles that could matter by single points, and made 35 climbing-image elastic bands, from bent starts. No saddle's vibrations were calculated. The search lets the guest push out a host atom that stays near, but adds no other defect to the ideal crystal. This is diffusion through the perfect lattice, while in a real film grain boundaries are often much faster.", "definitions": "The migration barrier is the highest saddle of the lowest path found on which the guest can travel without end, over the defect's lowest form. The highest saddle over the guest's own element is the solution energy plus the barrier. The guest comes from rhombohedral Sb. A relaxation volume is by how much the defect would swell the crystal at a fixed shape (which the bulk modulus also assumes), and directions are on the conventional cell's three axes.", "known_errors": "Interstitials' barriers in compounds haven't been checked against measurements. In tests, a final mesh 1.6 times as dense moved 9 barriers by 0.01 eV on average (0.4% of their size, and 0.03 eV at most), and 21 vacancies' formation energies by 0.03 eV on average (1.4% of their size, and 0.13 eV at most). Cells of twice the size moved 14 barriers by 0.09 eV on average (3.0% of their size, and 0.39 eV at most), and 12 vacancies' formation energies by 0.07 eV on average (2.3% of their size, and 0.29 eV at most). VASP in our DFT code's place moved 7 barriers by 0.01 eV on average (0.3% of their size, and 0.02 eV at most), and 4 vacancies' formation energies by 0.01 eV on average (0.3% of their size, and 0.02 eV at most). The search can miss a lower path or form. Of 53 routes that a test searched again, twice as hard and with other potentials, 4 ended with a saddle or a resting form over 0.1 eV lower, and 2 with one that much higher, by up to 23% of the barrier. ", "doubts": ["Some of these results are doubtful; see the notes after them."], "host": {"name": "Pd₂Si", "structure": "Fe₂P type", "space_group": "P-62m (189)", "r²SCAN lattice constants, Å": [6.468, 6.468, 3.505], "r²SCAN bulk modulus, GPa": 194, "supercell": "108 sites, at least 11.2 Å from their images", "formation energy, eV per atom": {"r²SCAN": -0.69, "PBEsol": -0.76, "RPBE": -0.66, "optB86b-vdW": -0.67}, "r²SCAN mean Bader charges, e": {"Pd": -0.39, "Si": 0.78}, "r²SCAN chemical potentials, in eV from the pure elements'": {"Pd-rich": {"Pd": 0.0, "Si": -2.08}, "Si-rich": {"Pd": -1.04, "Si": 0.0}}}, "values": {"migration barrier, eV": {"r²SCAN": 3.07, "PBEsol": 3.4, "RPBE": 2.82, "optB86b-vdW": 3.16}, "solution energy, eV": {"r²SCAN": 1.18, "PBEsol": 1.23, "RPBE": 1.01, "optB86b-vdW": 1.23}, "highest saddle over the guest's own element, eV": {"r²SCAN": 4.24, "PBEsol": 4.62, "RPBE": 3.84, "optB86b-vdW": 4.39}, "directions": "That barrier is for travel along [0 0 1] or any equivalent.", "migration barrier in all three dimensions (an upper bound), eV": {"r²SCAN": 3.79, "PBEsol": 3.87, "RPBE": 3.37, "optB86b-vdW": 3.62}, "agreement": "r²SCAN, PBEsol, RPBE and optB86b-vdW put the migration barrier from 2.82 to 3.40 eV, a spread of 19% of r²SCAN's value."}, "rates": {"about": "Each is log₁₀ of a rate in s⁻¹, as ν exp(−E/kT) with that functional's energy. ν is 7.5 THz, the frequency in a sine-shaped well of the limiting hop's r²SCAN height, length and mass. That leaves out the entropy and the number of equivalent hops, which can add two or more decades, and an error of 0.1 eV is 0.75 decades at 400 °C.", "one interstitial's passages over the highest saddle": {"100 °C": {"r²SCAN": -28.5, "PBEsol": -33.0, "RPBE": -25.2, "optB86b-vdW": -29.8}, "400 °C": {"r²SCAN": -10.1, "PBEsol": -12.6, "RPBE": -8.3, "optB86b-vdW": -10.8}, "800 °C": {"r²SCAN": -1.5, "PBEsol": -3.1, "RPBE": -0.4, "optB86b-vdW": -2.0}}}, "the lowest form, in r²SCAN": {"form": "The guest lies off the sites, 1.75 Å from the nearest. Empty or shared sites: Si (1.8 Å from the guest), Si (1.8 Å from the guest). An atom of Si (3.0 Å from the guest) lies off the sites, 2.35 Å from an atom of Pd. An atom of Si (3.0 Å from the guest) lies off the sites, 2.35 Å from an atom of Pd.", "guest's nearest atoms' distances, Å": {"Pd": [2.52, 2.52, 2.52, 2.87, 2.87, 2.88, 2.88, 2.88, 2.88], "Si": [2.96, 2.96]}, "guest's Bader charge, e": 0.53, "guest's Bader volume, Å³": 17.1, "guest's moment, μB": 0.0, "relaxation volume, Å³": 26.1, "atoms around the guest (x y z from it, Å)": "Pd 2.45 -0.60 0.00; Pd -0.70 2.42 0.00; Pd -1.76 -1.81 0.00; Pd 0.76 -2.12 -1.78; Pd 0.76 -2.12 1.78; Pd 1.46 1.72 -1.79; Pd 1.46 1.72 1.79; Pd -2.22 0.41 -1.79; Pd -2.22 0.41 1.79; Si 0.00 0.00 2.96; Si 0.00 0.00 -2.96"}, "the highest saddle, in r²SCAN": {"on a hop in which": "an atom of Si moves 2.32 Å and an atom of Pd moves 1.02 Å", "guest's nearest atoms' distances, Å": {"Si": [2.47, 2.8], "Pd": [2.54, 2.55, 2.73, 2.79, 2.89, 2.92]}, "guest's Bader charge, e": 0.36, "guest's Bader volume, Å³": 18.8, "guest's moment, μB": 0.0, "relaxation volume, Å³": 38.1, "atoms around the guest (x y z from it, Å)": "Si -1.11 -1.33 -1.77; Pd -0.84 2.39 -0.21; Pd 2.38 -0.85 -0.33; Pd 1.38 1.75 1.58; Pd 0.70 -2.19 1.58; Si -0.08 0.06 2.80; Pd 1.38 1.74 -1.86; Pd -2.37 0.39 1.66; Pd -2.76 -1.71 -0.16; Pd -2.61 0.44 -2.01; Pd 0.85 -2.45 -2.11"}, "path": {"about": "Energies here are r²SCAN's with the quicker settings, over form A, which is the lowest with the final ones. These hops can be repeated without end, and each round advances the guest by 3.51 Å along [0 0 1] on average.", "forms": {"A": {"energy, eV": 0.0, "form": "The guest lies off the sites, 1.75 Å from the nearest. Empty or shared sites: Si (1.8 Å from the guest), Si (1.8 Å from the guest). An atom of Si (3.0 Å from the guest) lies off the sites, 2.35 Å from an atom of Pd. An atom of Si (3.0 Å from the guest) lies off the sites, 2.35 Å from an atom of Pd."}, "B": {"energy, eV": 2.78, "form": "The guest lies off the sites, 1.2 Å from the nearest. Empty or shared sites: Pd (1.2 Å from the guest), Si (1.7 Å from the guest), Pd (2.6 Å from the guest), Si (3.4 Å from the guest). An atom of Si (2.5 Å from the guest) lies off the sites, 2.27 Å from an atom of Pd. An atom of Pd (2.5 Å from the guest) lies off the sites, 2.41 Å from an atom of Si. An atom of Si (3.8 Å from the guest) lies off the sites, 2.34 Å from an atom of Pd. An atom of Pd (4.0 Å from the guest) lies off the sites, 2.27 Å from an atom of Si."}}, "hops": [{"from": "A", "to": "B", "in which": "the guest moves 3.38 Å, an atom of Si moves 1.81 Å, an atom of Pd moves 1.26 Å, an atom of Si moves 1.24 Å and an atom of Pd moves 1.19 Å", "top, eV": 3.03}, {"from": "B", "to": "A", "in which": "an atom of Si moves 2.32 Å and an atom of Pd moves 1.02 Å", "top, eV": 3.02}]}, "notes_on_the_results": {"doubts": ["With the quicker settings r²SCAN also found a structure 0.14 eV under the lowest interstitial, in which the defect has come apart or disordered the host. It isn't counted."]}, "run_times": ["r²SCAN relaxation of the perfect supercell, in our DFT code (108 atoms): 83 s on 16 vCPUs (AMD EPYC).", "r²SCAN single points at the full cutoff, on the fine mesh with a search for lower electronic states, and on the coarse mesh, in our DFT code, 5 runs (108 to 109 atoms): 27 to 37 s each on one H100.", "single points in PBEsol, RPBE, optB86b-vdW, in our DFT code, 2 runs (108 to 109 atoms): 11 to 26 s each on one H100.", "relaxations of a reference crystal or molecule in each functional, in our DFT code, 8 runs (1 to 9 atoms): 5 to 56 s each on 8 vCPUs (AMD EPYC, Intel Xeon).", "a search for forms and paths with the learned potential PET-OMat-S 1.0, which only proposes structures, 2 runs (109 atoms): 1,037 to 1,052 s each on 8 vCPUs (AMD EPYC, Intel Xeon).", "a stretch of the search for the lowest path, which is many r²SCAN relaxations and elastic bands, in our DFT code (109 atoms): 981 s on one H100."]}